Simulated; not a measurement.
{"material": "P6/mmm ThNi₂(10-10) on Pm-3m Ca₃SnO(110)", "family": "metals on semiconductors and insulators", "design": {"substrate": "Ca3SnO", "film": "ThNi2", "fit": 1}, "method": "One abrupt interface between two stoichiometric slabs in vacuum, at 0 K, with the film strained to the substrate. Indices are on the axes of each space group's standard setting. Each crystal was relaxed beforehand in r²SCAN+rVV10 in VASP. The learned potential PET-MAD ranked its faces and endings, and with D3 chose the arrangement, and but for magnetic metals and some other magnets set the film's thinning and inner displacements and each slab's far face, which DFT holds as they are. r²SCAN+rVV10 in our DFT code (PAW, 480 eV, dipole correction) relaxed up to 6 Å on each side of the interface, and the same atoms of each slab alone, for up to three pairs of endings. The values are those of the pair with the highest work of separation less the cost of its two cuts, which is the potential's less what the bare slabs gain in DFT. Band edges are those of the unstrained bulk crystals in HSE06, plus any spin–orbit shift from r²SCAN in VASP, lined up by the atoms' potentials in each slab's middle, and followed to the interface along any field there.", "check_against_measurements": {"summary": "The barriers were compared with published measurements on 249 pairs, whatever face was measured and with a pair's two barriers related by its measured gap, and were 0.45 eV off for electrons and 0.53 for holes (root mean square), with the largest misses on wide gaps. Their differences between two substrates under one metal beat predicting none, though for electrons only narrowly without the gaps of over 5 eV, but those between two metals on one substrate didn't: they were 0.44 eV off against 0.38, though 70% of those measured at 0.2 eV or more had the right sign. The works were compared with those of 62 pairs, mostly from liquid drops on ceramics or glass and then raised by 28% (the median by which the solid metals' calculated surface energies exceed their liquids' measured surface tensions), and were 0.76 J/m² too high on average, most of all on nitrides, SiC and diamond, and their differences were worse than predicting none (1.04 against 0.54 J/m²). The dipole is unchecked. Where two metals' barriers were calculated to differ by 0.65 eV or more, the measured difference was typically a third of that, so a ranking of metals is the calculation's, and may not hold in real contacts. The 25 electron barriers that were calculated at 0.6 eV or less, with 1.5 eV or more for holes, were 0.5 eV too low on average. About a fifth of the library was added after this comparison: most of its magnets, ordered alloys and semimetals, every crystal of over 24 atoms, and those with Pr, Nd or a noble gas. Eleven electron barriers with those metals, seven of them Cr's, were then 0.77 eV off, or 0.43 without Cr on BN, which was 2.2 eV too low. Three more were stopped unfinished.", "properties": {"electron barrier": {"bar": "missed, with an error in a change of substrate of 0.63 eV, against a bar of 0.40 and 1.31 for predicting no change", "least_change_taken_as_resolved": "0.65 eV"}, "hole barrier": {"bar": "missed, with an error in a change of substrate of 0.80 eV, against a bar of 0.40 and 1.71 for predicting no change", "least_change_taken_as_resolved": "0.8 eV"}}, "failed": {"a barrier's change between two metals on one substrate": "an error of 0.44 eV, against a bar of 0.40 and 0.38 for predicting no change", "work of separation": "an error in a change of 1.04 J/m², against a bar of 0.45 and 0.54 for predicting no change"}}, "known_limit": "Against measurements of liquid metals on crystals with a gap, this method's works of separation did worse than predicting no change. They are those of ideal, clean faces, and can be many times the measured ones, above all on diamond, SiC and nitrides.", "warnings": ["Nothing tests how far the two crystals would react in time, or whether this interface could be grown. Other faces, endings or oxygen contents can give very different values."], "caution": "Some of these results are doubtful; see the notes after them.", "substrate": {"formula": "Ca3SnO", "space_group": "Pm-3m", "lattice_lengths_A": [4.809, 4.809, 4.809], "face": "(110)", "cells_in_the_ending": 1, "outer_planes_before_relaxing": "Ca, CaSnO at 1.7 Å (the cut goes through a plane of Ca₂, and leaves it partly filled, with Ca)", "on_the_relaxed_bare_face": "each element's outermost atom lies at a depth of 0.0 Å for Ca, 1.4 Å for O and 1.4 Å for Sn", "hse06_gap_eV": 0.24, "r2scan_rvv10_gap_without_spin_orbit_coupling_eV": 0.12, "spin_orbit_coupling_included": true, "bare_ionisation_energy_eV": 1.86, "bare_electron_affinity_eV": 1.62}, "film": {"formula": "ThNi2", "space_group": "P6/mmm", "lattice_lengths_A": [4.066, 4.066, 3.759], "face": "(10-10)", "cells_in_the_ending": 1, "outer_planes_before_relaxing": "Ni, Ni at 1.2 Å, Th at 2.3 Å", "on_the_relaxed_bare_face": "each element's outermost atom lies at a depth of 0.0 Å for Ni and 1.9 Å for Th", "note": "The lattice lengths are the unstrained crystal's, and the bare levels the strained film's.", "bare_work_function_eV": 4.64}, "fit": "6 cells of ThNi₂(10-10) on 3 of Ca₃SnO(110), with [1-210] along [1-11], in 98.1 Å² and 177 atoms; the film is strained by +4.5% and +2.4% in the plane and −4.4% along its normal", "values": {"electron_barrier_eV": 0.29, "hole_barrier_eV": -0.05, "work_of_separation_J_per_m2": 1.99, "shortest_distance_across_A": 2.05, "interface_dipole_eV": 2.73}, "standard_errors": {"electron_barrier_eV": 0.2, "hole_barrier_eV": 0.2, "interface_dipole_eV": 0.2}, "definitions": {"electron_barrier_eV": "The substrate's conduction edge less the Fermi level.", "hole_barrier_eV": "The Fermi level less the substrate's valence edge.", "work_of_separation_J_per_m2": "The energy to part the interface into two relaxed slabs, with the film still strained.", "shortest_distance_across_A": "The shortest distance between an atom of the substrate and one of the film.", "interface_dipole_eV": "How far joining raises the film's levels against the substrate's, from where a common vacuum level puts them.", "standard_errors": "Rough allowances for tied endings, a field in a slab, charge in r²SCAN's bands or a semimetal's gap on the k-mesh. They aren't statistical, and leave out the method's own error."}, "search": ["the learned potential PET-MAD, with D3's dispersion, relaxed 30 placings of 3 pairs of endings, and has a work of separation of 2.03 J/m² for this one", "Ca₃SnO ends, before relaxing and in one cell of its face, in Ca, CaSnO at 1.7 Å (the cut goes through a plane of Ca₂, and leaves it partly filled, with Ca)", "ThNi₂ ends, before relaxing and in one cell of its face, in Ni, Ni at 1.2 Å, Th at 2.3 Å"], "other_endings": ["in the same DFT with ThNi₂ ending in Ni, Th at 1.2 Å, Ni at 2.3 Å, which ranks 0.21 J/m² behind: electron barrier 0.50 eV, hole barrier −0.25 eV, dipole +1.85 eV and work of separation 1.76 J/m², with a bare work function of 3.97 eV for ThNi₂ and Th–O nearest across (its joined cell's furthest atom, of Ni, moved 3.05 Å; less sure, for charge in r²SCAN's own bands, a negative barrier, a rearranged joined cell and a rearranged bare slab)", "in the same DFT with ThNi₂ ending in Th, Ni at 1.2 Å, Ni at 2.3 Å, which ranks 0.84 J/m² behind: electron barrier 0.36 eV, hole barrier −0.11 eV, dipole +1.04 eV and work of separation 1.16 J/m², with a bare work function of 3.02 eV for ThNi₂ and Th–O nearest across (its joined cell's furthest atom, of Ni, moved 1.64 Å; less sure, for charge in r²SCAN's own bands, a negative barrier, a rearranged joined cell and a slab that may have changed form)"], "bonding": "shortest distance across 2.05 Å (Ni–O, the film's atom first); contacts within 1.17 times their covalent radii and 0.7 Å of both atoms' shortest: Ni–O 3.1 per nm² at 2.05–2.10 Å, Ni–Sn 7.1 per nm² at 2.70–2.84 Å, Ni–Ca 19.4 per nm² at 2.73–3.38 Å, Th–Ca 2.0 per nm² at 3.24–3.27 Å", "structure": {"cell_A": [[4.809, 6.801, 0.0], [-9.618, 6.801, 0.0], [0.0, 0.0, 50.4]], "symbols": "Ca Ca Sn O Ca Ca Ca Sn O Ca Ca Ca Sn O Ca Ca Ca Sn O Ca Ca Ca Sn O Ca Ca Ca Sn O Ca Ca Ca Sn O Ca Ca Ca Sn O Ca Ca Ca Sn O Ca Ca Ca Sn O Ca Ca Ca Sn O Ca Ca Ca Sn O Ca Ca Ca Sn O Ca Ca Ca Sn O Ca Ca Ca Sn O Ca Ca Ca Sn O Ca Ca Ca Sn O Ca Ca Ca Sn O Ca Ca Ca Sn O Ca Ca Ca Sn O Ca Ca Ca Sn O Ca Th Ni Ni Th Ni Ni Th Ni Ni Th Ni Ni Th Ni Ni Th Ni Ni Th Ni Ni Th Ni Ni Th Ni Ni Th Ni Ni Th Ni Ni Th Ni Ni Th Ni Ni Th Ni Ni Th Ni Ni Th Ni Ni Th Ni Ni Th Ni Ni Th Ni Ni Th Ni Ni Th Ni Ni Th Ni Ni Th Ni Ni Th Ni Ni", "substrate_atoms": 105, "positions_from_the_learned_potential_A": [[-7.22, 5.44, 7.47], [-4.81, 10.11, 8.78], [-4.81, 6.73, 8.88], [-2.41, 10.4, 8.83], [-2.41, 8.42, 10.31], [-2.41, 11.82, 10.66], [-4.81, 6.83, 12.22], [-4.81, 10.16, 12.24], [-2.41, 6.8, 12.25], [-2.4, 11.9, 13.91], [-2.4, 8.5, 13.91], [-4.81, 10.2, 15.61], [-4.81, 6.8, 15.61], [-2.4, 10.2, 15.61], [-2.4, 8.5, 17.31], [-2.4, 11.9, 17.31], [-4.81, 6.8, 19.01], [-4.81, 10.2, 19.01], [-2.4, 6.8, 19.01], [-7.21, 5.1, 20.71], [-2.4, 8.5, 20.71], [-4.81, 10.2, 22.41], [-4.81, 6.8, 22.41], [-2.4, 10.2, 22.41], [-2.4, 8.5, 24.11], [-2.4, 11.9, 24.11], [-4.83, 6.81, 25.83], [-4.84, 10.16, 25.79], [-2.38, 6.77, 25.81], [-2.47, 11.75, 27.29], [-2.42, 8.43, 27.59], [-4.87, 10.04, 29.47], [-4.81, 6.81, 29.21], [-2.44, 10.23, 28.97], [-7.32, 5.21, 30.36], [2.4, 5.44, 7.47], [-0.0, 3.31, 8.78], [-4.81, 13.53, 8.88], [2.4, 3.6, 8.83], [-7.21, 8.42, 10.31], [2.4, 5.02, 10.66], [-0.0, 0.03, 12.22], [-0.0, 3.36, 12.24], [-7.22, 6.8, 12.25], [2.4, 5.1, 13.91], [-7.21, 8.5, 13.91], [0.0, 3.4, 15.61], [0.0, 0.0, 15.61], [2.4, 3.4, 15.61], [-7.21, 8.5, 17.31], [2.4, 5.1, 17.31], [0.0, 0.0, 19.01], [-0.0, 3.4, 19.01], [-7.21, 6.8, 19.01], [2.4, 5.1, 20.71], [-7.21, 8.5, 20.71], [-0.0, 3.4, 22.41], [0.0, 0.0, 22.41], [2.4, 3.4, 22.41], [-7.21, 8.5, 24.11], [2.4, 5.1, 24.11], [0.0, 0.05, 25.81], [0.01, 3.4, 25.8], [-7.22, 6.78, 25.79], [2.43, 4.95, 27.37], [-7.22, 8.44, 27.73], [0.03, 3.24, 29.57], [-9.56, 6.81, 29.11], [2.39, 3.58, 29.24], [2.47, 5.65, 30.39], [-2.41, 5.44, 7.47], [-0.0, 10.11, 8.78], [-0.0, 6.73, 8.88], [-2.41, 3.6, 8.83], [2.4, 8.42, 10.31], [-2.41, 5.02, 10.66], [-0.0, 6.83, 12.22], [-0.0, 10.16, 12.24], [2.4, 6.8, 12.25], [-2.4, 5.1, 13.91], [-2.4, 1.7, 13.91], [0.0, 10.2, 15.61], [0.0, 6.8, 15.61], [-2.4, 3.4, 15.61], [-2.4, 1.7, 17.31], [-2.4, 5.1, 17.31], [0.0, 6.8, 19.01], [-4.81, 3.4, 19.01], [2.4, 6.8, 19.01], [-2.4, 5.1, 20.71], [-2.4, 1.7, 20.71], [-4.81, 3.4, 22.41], [0.0, 6.8, 22.41], [-2.4, 3.4, 22.41], [-2.4, 1.7, 24.11], [-2.4, 5.1, 24.11], [0.01, 6.82, 25.8], [0.01, 10.17, 25.79], [2.39, 6.77, 25.82], [-2.37, 4.96, 27.36], [2.41, 8.45, 27.65], [-0.05, 10.21, 29.34], [-0.07, 7.1, 29.59], [-2.41, 3.47, 29.05], [-2.45, 5.29, 30.5], [0.64, 3.11, 42.93], [-2.17, 2.54, 42.28], [-0.97, 4.24, 41.02], [-0.56, 1.41, 39.8], [1.43, 7.65, 38.7], [-2.17, 2.54, 37.66], [0.64, 3.11, 36.51], [-2.01, 2.7, 35.33], [-0.89, 4.44, 34.1], [-0.68, 1.18, 33.12], [1.23, 7.51, 32.07], [-2.66, 2.19, 30.59], [3.05, 6.51, 42.93], [0.24, 5.94, 42.28], [1.43, 7.64, 41.02], [1.84, 4.81, 39.8], [-0.97, 4.25, 38.7], [0.24, 5.95, 37.66], [3.04, 6.51, 36.51], [0.22, 6.01, 35.4], [1.52, 7.69, 34.4], [1.89, 4.69, 33.46], [-1.3, 3.41, 32.08], [-0.04, 5.38, 31.8], [-2.56, 5.37, 42.93], [-5.37, 4.8, 42.28], [-4.18, 6.51, 41.02], [-3.77, 3.68, 39.8], [-1.77, 9.92, 38.7], [-5.37, 4.81, 37.66], [-2.57, 5.38, 36.51], [-5.22, 4.94, 35.38], [-4.16, 6.49, 33.83], [-3.77, 3.52, 33.27], [-1.54, 10.14, 32.22], [-4.95, 5.44, 31.71], [-0.16, 8.77, 42.93], [-2.97, 8.2, 42.28], [-1.77, 9.91, 41.02], [-1.37, 7.08, 39.8], [-4.18, 6.52, 38.7], [-2.97, 8.21, 37.66], [-0.16, 8.78, 36.51], [-3.14, 8.07, 35.34], [-1.77, 9.88, 34.56], [-1.36, 7.3, 33.2], [-3.69, 7.47, 31.65], [-2.37, 8.85, 30.46], [-5.77, 7.64, 42.93], [-8.58, 7.07, 42.28], [-7.38, 8.78, 41.02], [-6.98, 5.94, 39.8], [-4.98, 12.18, 38.7], [-8.58, 7.08, 37.66], [-5.77, 7.64, 36.51], [-8.46, 7.32, 35.33], [-7.36, 8.71, 33.44], [-7.04, 5.89, 33.5], [-4.86, 12.22, 31.96], [-8.43, 7.68, 31.36], [-3.37, 11.04, 42.93], [-6.17, 10.47, 42.28], [-4.98, 12.18, 41.02], [-4.57, 9.34, 39.8], [-7.38, 8.78, 38.7], [-6.17, 10.48, 37.66], [-3.37, 11.04, 36.51], [-6.31, 10.19, 35.32], [-5.01, 12.15, 34.4], [-4.5, 9.49, 33.14], [-6.04, 7.67, 31.59], [-7.17, 9.76, 31.26]], "relaxed_positions_A": [[-7.22, 5.44, 7.47], [-4.81, 10.11, 8.78], [-4.81, 6.73, 8.88], [-2.41, 10.4, 8.83], [-2.41, 8.42, 10.31], [-2.41, 11.82, 10.66], [-4.81, 6.83, 12.22], [-4.81, 10.16, 12.24], [-2.41, 6.8, 12.25], [-2.4, 11.9, 13.91], [-2.4, 8.5, 13.91], [-4.81, 10.2, 15.61], [-4.81, 6.8, 15.61], [-2.4, 10.2, 15.61], [-2.4, 8.5, 17.31], [-2.4, 11.9, 17.31], [-4.81, 6.8, 19.01], [-4.81, 10.2, 19.01], [-2.4, 6.8, 19.01], [-7.21, 5.1, 20.71], [-2.4, 8.5, 20.71], [-4.81, 10.2, 22.41], [-4.81, 6.8, 22.41], [-2.4, 10.2, 22.41], [-2.4, 8.5, 24.11], [-2.4, 11.9, 24.11], [-4.83, 6.82, 25.83], [-4.84, 10.15, 25.78], [-2.38, 6.77, 25.81], [-2.48, 11.77, 27.29], [-2.41, 8.44, 27.57], [-4.84, 10.03, 29.47], [-4.83, 6.8, 29.21], [-2.43, 10.24, 28.94], [-7.32, 5.19, 30.38], [2.4, 5.44, 7.47], [-0.0, 3.31, 8.78], [-4.81, 13.53, 8.88], [2.4, 3.6, 8.83], [-7.21, 8.42, 10.31], [2.4, 5.02, 10.66], [-0.0, 0.03, 12.22], [-0.0, 3.36, 12.24], [-7.22, 6.8, 12.25], [2.4, 5.1, 13.91], [-7.21, 8.5, 13.91], [0.0, 3.4, 15.61], [0.0, 0.0, 15.61], [2.4, 3.4, 15.61], [-7.21, 8.5, 17.31], [2.4, 5.1, 17.31], [0.0, 0.0, 19.01], [0.0, 3.4, 19.01], [-7.21, 6.8, 19.01], [2.4, 5.1, 20.71], [-7.21, 8.5, 20.71], [0.0, 3.4, 22.41], [0.0, 0.0, 22.41], [2.4, 3.4, 22.41], [-7.21, 8.5, 24.11], [2.4, 5.1, 24.11], [0.0, 0.05, 25.81], [0.02, 3.4, 25.83], [-7.22, 6.79, 25.77], [2.45, 4.95, 27.38], [-7.22, 8.45, 27.75], [0.02, 3.25, 29.57], [-9.55, 6.79, 29.09], [2.4, 3.61, 29.26], [2.49, 5.68, 30.43], [-2.41, 5.44, 7.47], [-0.0, 10.11, 8.78], [-0.0, 6.73, 8.88], [-2.41, 3.6, 8.83], [2.4, 8.42, 10.31], [-2.41, 5.02, 10.66], [-0.0, 6.83, 12.22], [-0.0, 10.16, 12.24], [2.4, 6.8, 12.25], [-2.4, 5.1, 13.91], [-2.4, 1.7, 13.91], [0.0, 10.2, 15.61], [0.0, 6.8, 15.61], [-2.4, 3.4, 15.61], [-2.4, 1.7, 17.31], [-2.4, 5.1, 17.31], [0.0, 6.8, 19.01], [-4.81, 3.4, 19.01], [2.4, 6.8, 19.01], [-2.4, 5.1, 20.71], [-2.4, 1.7, 20.71], [-4.81, 3.4, 22.41], [0.0, 6.8, 22.41], [-2.4, 3.4, 22.41], [-2.4, 1.7, 24.11], [-2.4, 5.1, 24.11], [0.02, 6.81, 25.78], [0.01, 10.16, 25.79], [2.39, 6.78, 25.82], [-2.38, 4.96, 27.35], [2.4, 8.45, 27.65], [-0.05, 10.26, 29.28], [-0.08, 7.2, 29.73], [-2.42, 3.48, 29.05], [-2.46, 5.31, 30.5], [0.65, 3.09, 42.99], [-2.16, 2.53, 42.35], [-0.96, 4.23, 41.09], [-0.56, 1.4, 39.87], [1.44, 7.64, 38.77], [-2.16, 2.53, 37.73], [0.65, 3.1, 36.57], [-2.04, 2.64, 35.4], [-0.91, 4.39, 34.2], [-0.68, 1.2, 33.16], [1.24, 7.51, 32.15], [-2.7, 2.23, 30.65], [3.05, 6.5, 42.99], [0.24, 5.93, 42.35], [1.44, 7.63, 41.09], [1.85, 4.8, 39.87], [-0.97, 4.24, 38.77], [0.24, 5.93, 37.73], [3.05, 6.5, 36.57], [0.25, 5.99, 35.45], [1.52, 7.67, 34.44], [1.83, 4.61, 33.45], [-1.28, 3.44, 32.11], [-0.05, 5.41, 31.8], [-2.56, 5.36, 42.99], [-5.37, 4.79, 42.35], [-4.17, 6.5, 41.09], [-3.77, 3.67, 39.87], [-1.77, 9.91, 38.77], [-5.37, 4.8, 37.73], [-2.56, 5.37, 36.57], [-5.23, 4.94, 35.42], [-4.13, 6.48, 33.85], [-3.78, 3.55, 33.27], [-1.53, 10.15, 32.24], [-4.95, 5.49, 31.73], [-0.15, 8.76, 42.99], [-2.96, 8.19, 42.35], [-1.77, 9.9, 41.09], [-1.36, 7.07, 39.87], [-4.17, 6.51, 38.77], [-2.96, 8.2, 37.73], [-0.16, 8.77, 36.57], [-3.07, 8.1, 35.39], [-1.75, 9.9, 34.57], [-1.4, 7.25, 33.27], [-3.7, 7.53, 31.64], [-2.22, 8.79, 30.45], [-5.76, 7.63, 42.99], [-8.57, 7.06, 42.35], [-7.38, 8.76, 41.09], [-6.97, 5.93, 39.87], [-4.97, 12.17, 38.77], [-8.57, 7.07, 37.73], [-5.77, 7.63, 36.57], [-8.47, 7.32, 35.34], [-7.38, 8.7, 33.45], [-7.02, 5.93, 33.52], [-4.82, 12.3, 31.97], [-8.45, 7.7, 31.38], [-3.36, 11.03, 42.99], [-6.17, 10.46, 42.35], [-4.97, 12.17, 41.09], [-4.57, 9.33, 39.87], [-7.38, 8.77, 38.77], [-6.17, 10.47, 37.73], [-3.36, 11.03, 36.57], [-6.31, 10.19, 35.33], [-5.01, 12.1, 34.38], [-4.53, 9.47, 33.17], [-6.06, 7.7, 31.58], [-7.19, 9.76, 31.23]], "largest_force_eV_per_A": 0.038}, "notes_on_the_results": {"warnings": ["Ca₃SnO's bare levels, and so the dipole, are those of its partly filled plane, and may be far from a real surface's. So may the line-up, where the crystals hardly bond.", "r²SCAN all but closes Ca₃SnO's gap, so its edges are less sure.", "The Fermi level has reached r²SCAN's own valence band, whose carriers hold it back, so the barriers are less sure. The edges are read just behind the relaxed atoms.", "A negative barrier's size isn't reliable, since the edges were corrected after the charge had settled, and the k-mesh misses the band's extremum. It means that there is little or no barrier, and that the other is about the gap.", "The joined cell has rearranged, moving an atom of Ni in ThNi₂ by 1.8 Å, and another search could end elsewhere.", "Alone, the slab of ThNi₂ has rearranged, moving an atom of Ni by 2.1 Å, much as in the joined cell. Its bare levels are that slab's, and the work is measured against it."]}, "run_times": ["structure search with the learned potential PET-MAD and D3 (177 atoms): 357 s on 16 vCPUs (AMD EPYC).", "r²SCAN+rVV10 potentials and edges of a bulk crystal in our DFT code (5 atoms): 4 s on 16 vCPUs (AMD EPYC).", "HSE06 band edges of a bulk crystal in our DFT code (5 atoms): 8 s on 16 vCPUs (AMD EPYC).", "r²SCAN+rVV10 relaxation of a slab in our DFT code, 8 runs (72 to 177 atoms): 69 to 3,613 s each on 16 vCPUs (AMD EPYC, Intel Xeon).", "r²SCAN+rVV10 single point of a slab in our DFT code, 3 runs (177 atoms): 719 to 1,391 s each on 60 vCPUs (AMD EPYC, Intel Xeon).", "r²SCAN+rVV10 single point of a slab in our DFT code, 4 runs (72 to 105 atoms): 175 to 381 s each on 16 vCPUs (Intel Xeon)."]}